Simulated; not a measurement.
{"formula": "ScAg2Ga", "space_group": "P6_3/mmc", "property": "Bader charges", "method": {"name": "r²SCAN, with Bader's analysis of the density", "program": "our DFT code", "known_error": "In our tests on over 100 crystals, our DFT code's and VASP's mean charges of an element differed by 0.01 e in the median, and by about 0.3 e at most, in perchlorates, where our DFT code's match a calculation with all the electrons."}, "notes": ["A Bader charge is not an oxidation state: in a salt it's usually smaller, and in an alloy it also counts how the atoms share the space.", "Our own script averages the atoms' charges, and gives any maximum of the density on a bond between two like atoms of a non-metal or metalloid to those atoms.", "Electrons between the atoms, as in an electride, count as an atom's unless the density has a maximum there."], "values": {"mean_charges_e": {"Sc": 1.62, "Ag": -0.81, "Ga": -0.01}, "mean_basin_volumes_Å3": {"Sc": 12.1, "Ag": 21.7, "Ga": 18.6}}, "structure": {"cell": {"a": 4.455, "c": 8.627}, "sites": [["Sc", "2c", "1/3", "2/3", 0.25], ["Ag", "4f", "1/3", "2/3", 0.588], ["Ga", "2a", 0, 0, 0]], "relaxed_in": "r²SCAN", "starting_structure": "a guess, made by putting other elements into a known structure and scaling its cell"}, "ground_state": {"method": "r²SCAN", "program": "our DFT code", "energy_above_hull_meV_per_atom": 110, "magnetic_order": "none"}, "notes_on_the_results": {"notes": ["The remaining notes are on the crystal's structure and ground state.", "Another structure of this formula, one built by analogy with a form of ScAg₂Al, in space group Fm-3m, lies 40 meV per atom below the crystal."]}, "run_times": {"this_property": ["Our DFT code, r²SCAN single point with Bader charges (8 atoms, 726 k-points): 33 s on 4 vCPUs (Intel Xeon)."]}}